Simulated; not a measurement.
{"reaction": "RhCl3 + HCOOH → Rh(HCOO)Cl2 + HCl", "what": "Protolysis in the gas: the HCOO of HCOOH takes the place of Cl on Rh, and that leaves with its H.", "abbreviations": {"HCOO": "formate"}, "about": "One reaction of two uncharged molecules in the gas. The first is a precursor for atomic layer or chemical vapour deposition, a fragment of one or the product of its earlier exchanges, and the other a co-reactant, etchant, by-product or radical that it may meet. Such reactions run where doses overlap, and are only analogues of those on a surface. The reaction was listed by rule, so the same pair may react faster in another way, and its molecules may never have been made. Each is taken as a monomer, though some, such as BH3 and many of Al's, dimerise. Formulas show which atoms are joined, and no multiple bonds.", "method": {"program": "PySCF 2.15.1, in Gaussian basis sets with density fitting. Elements beyond Kr have scalar-relativistic core potentials, and lighter ones no relativity.", "search": "The learned potential OrbMol-v2 searched each molecule's shapes, conformers and spins. It sought the path from random guesses with the bonds half made, and by drawing the free molecules together, and followed each saddle down on both sides. Isomers of one complex are taken to interconvert freely.", "structures": "The lowest few forms of each molecule and the lowest path's saddles were relaxed in ωB97X-D3(BJ), in def2-TZVP with def2-SVP on C and H. So were that path's intermediates, and the reactants' complex and the deepest one where the potential binds them by over 34 kJ/mol, in one whole spin. That functional also gave the harmonic vibrations (by finite differences), the dipoles, the Mayer bond orders and the Hirshfeld charges, whose free atoms are spherical, spin-restricted Hartree–Fock ones.", "energies": "Single points on those structures in def2-TZVPD, with no counterpoise correction. ωB97M-V is the main method, and each molecule has the spin that is lowest in it. Open shells are unrestricted, and so is a singlet saddle, pair's complex or molecule with a partly filled d shell, where ωB97X-D3(BJ) finds that lower. Those states were tested for stability only in that functional, from which the others start. The d⁰ molecules of Cr, Ru and Os were tested too, unless a doubt says otherwise, but are taken as open shells only where all four functionals prefer that by 8 kJ/mol or more, since exact exchange favours it. Other singlet molecules are restricted and untested. r²SCAN has no exact exchange, and usually puts barriers too low. Spin–orbit coupling is left out, but for the levels of free O, OH and halogen atoms, which are from separate first-order PBE0 runs in our DFT code.", "CCSD(T)": "On restricted Hartree–Fock orbitals with a frozen core, in def2-TZVPP, plus MP2's change on going to def2-QZVPP. It isn't extrapolated to a complete basis. Transition metals' outer s and p shells, and the d shells of Ga to Br and In to I, are correlated in these valence bases with no counterpoise correction, which overbinds their saddles and complexes (by up to 26 kJ/mol, or 39%, in a few tests in MP2).", "thermal_terms": "Ideal gases at 1 bar, of rigid rotors with unscaled harmonic vibrations, each in one conformer. The entropy of modes under about 100 cm⁻¹ is damped by Grimme's formula. All the methods share these terms.", "rates": "Transition-state theory from the free reactants over each saddle, with Eckart's tunnelling. That is in series with their meeting, as hard spheres 5 Å across, and with the products' parting, by detailed balance with such a meeting (or for a single product, with its falling apart at kT/h). They're forward rates, in the limit of high pressure, with any complex in a steady state. An error of 10 kJ/mol changes one eightfold at 300 °C. The shared entropies' error can be tenfold too, and isn't in the spread."}, "known_errors": ["Against measurements on small molecules, ωB97M-V missed three of our five marks. Its reaction enthalpies are off by 7 kJ/mol on average (8%) in 27 cases with no transition metal, which passed, and by 20 (24%) in 14 with one, which missed. Its 16 rates of abstraction are off threefold on average, which passed. Its 12 other rates are off twentyfold, and their changes between like cases by 106%, which missed. The worst are its only two of transition metals: Ti(NMe2)4 with NH3 is ten million times too slow, for no known reason, and Fe(CO)4 with H2, which changes spin, 20,000 times too fast. Its 20 activation energies are off by 7 kJ/mol (42%), which missed. In that order CCSD(T), which lacks that Ti case, is off by 6%, 16%, elevenfold, eightfold and 21%. Four more cases have no calculated rate. Nearly all the rates are of silanes and germanes, and none is of Mo, W, Ru, Rh or Ir, nor of an exchange between centres, a silylation, an addition to an oxo or a transfer of O.", "In 47 random cases with a rate, most of them small, a separate search from other random starts gave one over ten times higher in 1 (2%), by 300,000 times, and over ten times lower in 2.", "DFT refines only the potential's lowest saddle for a stage, unless that fails. "], "molecules": {"RhCl3": {"spin": "singlet", "other_spins_over_it_kJ_mol": {"triplet": {"ωB97M-V": 8.6, "PW6B95-D3(BJ)": -3.1, "PBE0-D3(BJ)": -10.5, "r²SCAN-D4": -22.6}, "quintet": {"ωB97M-V": 30.4, "PW6B95-D3(BJ)": 22.2, "PBE0-D3(BJ)": 11.1, "r²SCAN-D4": -10.9}}, "reacting_bonds": ["Rh–Cl 2.16 Å, order 1.09"], "charges_e": ["Rh +0.47"], "dipole_D": 2.44, "symmetry_number": 3}, "HCOOH": {"spin": "singlet", "reacting_bonds": ["H–O 0.97 Å, order 0.95"], "dipole_D": 1.52, "symmetry_number": 1}, "Rh(HCOO)Cl2": {"spin": "triplet", "other_spins_over_it_kJ_mol": {"singlet": {"ωB97M-V": 9.7, "PW6B95-D3(BJ)": 19.9, "PBE0-D3(BJ)": 29.6, "r²SCAN-D4": 44.0}}, "reacting_bonds": ["Rh–O 2.07 Å, order 0.51; summed over that group's 2 donor atoms, 1.01"], "charges_e": ["Rh +0.55"], "dipole_D": 3.16, "symmetry_number": 2}, "HCl": {"spin": "singlet", "reacting_bonds": ["H–Cl 1.28 Å, order 0.99"], "dipole_D": 1.26, "symmetry_number": 1}}, "reaction_enthalpy_at_298_K_kJ_mol": {"ωB97M-V": -13.2, "PW6B95-D3(BJ)": -16.0, "PBE0-D3(BJ)": -20.8, "r²SCAN-D4": -45.9, "CCSD(T)": -21.6, "range": "32.7 kJ/mol, 139% of their mean size", "signs": "agree"}, "of_which_zero_point_kJ_mol": -11.3, "reaction_entropy_at_298_K_J_mol_K": -21.1, "ωB97M-V_reaction_free_energy_at_1_bar_kJ_mol": {"100 °C": -5.3, "200 °C": -3.4, "300 °C": -1.7, "400 °C": -0.1}, "paths": [{"whole_spin": "singlet", "tries": 192, "path": "The lowest found. A lower one may exist.", "stages": [{"saddle_between": "the reactants' complex and the products' complex, by descents in DFT", "imaginary_mode_cm-1": "163i", "enthalpy_over_the_free_reactants_at_298_K_kJ_mol": {"ωB97M-V": -24.7, "PW6B95-D3(BJ)": -15.7, "PBE0-D3(BJ)": -20.5, "r²SCAN-D4": -31.7, "CCSD(T)": -19.5, "range": "16.0 kJ/mol, 71% of their mean size", "signs": "agree"}, "of_which_zero_point_kJ_mol": -5.8, "entropy_at_298_K_J_mol_K": -175.9, "parting": ["Rh–Cl 2.47 Å, order 0.47", "H–O 1.59 Å, order 0.13"], "forming": ["Rh–O 1.94 Å, order 0.69; summed over that group's 2 donor atoms, 0.82", "H–Cl 1.35 Å, order 0.79"], "charge_on_the_first_reactants_atoms_e": 0.05, "structure_Å": "Rh 0.00 0.00 0.00; Cl 0.14 -1.53 -1.58; Cl 0.15 1.37 2.05; Cl -0.12 1.71 -1.36; O -1.89 -0.30 0.31; C -2.06 -0.94 1.41; H -3.11 -1.27 1.58; O -1.16 -1.16 2.24; H -0.39 0.21 2.49"}], "lowest_complexes_found": [{"what": "the reactants' complex", "enthalpy_over_the_free_reactants_at_298_K_kJ_mol": {"ωB97M-V": -114.4, "PW6B95-D3(BJ)": -104.2, "PBE0-D3(BJ)": -107.9, "r²SCAN-D4": -110.4, "range": "10.2 kJ/mol, 9% of their mean size", "signs": "agree"}, "entropy_at_298_K_J_mol_K": -166.3, "parting": ["Rh–Cl 2.21 Å, order 0.96", "H–O 0.99 Å, order 0.87"], "forming": ["Rh–O 2.11 Å, order 0.32", "H–Cl 2.11 Å, order 0.14"], "charge_on_the_first_reactants_atoms_e": -0.13}]}, {"whole_spin": "triplet", "tries": 192, "path": "The lowest found. A lower one may exist.", "stages": [{"saddle_between": "the reactants' complex and the products' complex, by descents in DFT", "imaginary_mode_cm-1": "198i", "enthalpy_over_the_free_reactants_at_298_K_kJ_mol": {"ωB97M-V": -14.2, "PW6B95-D3(BJ)": -12.2, "PBE0-D3(BJ)": -22.1, "r²SCAN-D4": -41.6, "CCSD(T)": -12.6, "range": "29.4 kJ/mol, 143% of their mean size", "signs": "agree"}, "of_which_zero_point_kJ_mol": -7.8, "entropy_at_298_K_J_mol_K": -157.3, "parting": ["Rh–Cl 2.53 Å, order 0.47", "H–O 1.65 Å, order 0.09"], "forming": ["Rh–O 2.02 Å, order 0.53; summed over that group's 2 donor atoms, 0.71", "H–Cl 1.34 Å, order 0.82"], "charge_on_the_first_reactants_atoms_e": 0.13, "spin_on_them": 1.91, "structure_Å": "Rh 0.00 0.00 0.00; Cl 0.94 0.90 -1.77; Cl 1.03 -1.92 -0.18; Cl -2.33 0.74 -0.65; O -0.39 -0.20 1.97; C -0.78 0.95 2.37; H -0.96 1.06 3.45; O -0.95 1.90 1.58; H -1.99 1.56 0.36"}]}], "rates": {"whole_spin": "singlet", "°C": [100, 200, 300, 400], "log10_rate_constant_cm3_per_molecule_and_s": {"ωB97M-V": [-12.1, -12.6, -12.9, -13.1], "PW6B95-D3(BJ)": [-13.4, -13.6, -13.8, -13.8], "PBE0-D3(BJ)": [-12.7, -13.1, -13.3, -13.4], "r²SCAN-D4": [-11.2, -11.9, -12.3, -12.6], "CCSD(T)": [-12.9, -13.2, -13.4, -13.5], "range": [2.2, 1.7, 1.5, 1.2]}, "ωB97M-V_log10_chance_per_collision": [-2.7, -3.3, -3.6, -3.8], "ωB97M-V_limited_at_300_°C_by": "a saddle", "ωB97M-V_tunnelling_factor_at_the_highest_saddle": [1.0, 1.0, 1.0, 1.0]}, "doubts": ["Some of these results are doubtful; see the notes after them."], "notes_on_the_results": {"doubts": ["RhCl3 is lower as a triplet in PW6B95-D3(BJ) (3 kJ/mol) and PBE0-D3(BJ) (10 kJ/mol) and r²SCAN-D4 (23 kJ/mol), but every method's values are for the singlet.", "RhCl3 is lower as a quintet in r²SCAN-D4 (11 kJ/mol), but every method's values are for the singlet.", "CCSD(T) is unsure for Rh(HCOO)Cl2, whose T1 diagnostic is 0.056.", "The rate is the singlet path's, which the products in their lowest spins can reach only by a change of spin. That crossing wasn't calculated, and can make it far slower, unless they can first form in that spin at little cost.", "Its highest saddle lies below the free reactants in electronic energy, where transition-state theory overstates the rate. No barrier was sought on the way into the complex before it."]}, "run_times": ["search over shapes, conformers and spins, with the learned potential OrbMol-v2, 4 runs (2 to 7 atoms): 10 to 69 s each on 4 vCPUs (AMD EPYC).", "ωB97X-D3(BJ) relaxations and vibrations, and single points in four functionals, in PySCF, 2 runs (4 to 7 atoms): 2,170 to 2,758 s each on 16 vCPUs (AMD EPYC).", "ωB97X-D3(BJ) relaxations and vibrations, and single points in four functionals, in PySCF, 2 runs (2 to 5 atoms): 8 to 63 s each on 4 vCPUs (AMD EPYC).", "search for a reaction's path, with the learned potential OrbMol-v2, 4 runs (9 atoms): 200 to 520 s each on 16 vCPUs (AMD EPYC).", "ωB97X-D3(BJ) saddle search and vibrations, and single points in four functionals, in PySCF, 2 runs (9 atoms): 1,664 to 2,504 s each on 8 vCPUs (AMD EPYC).", "ωB97X-D3(BJ) relaxation of a complex, its vibrations, and single points in four functionals, in PySCF (9 atoms): 598 s on 8 vCPUs (AMD EPYC).", "CCSD(T) in a triple-zeta basis, and MP2 in that and a quadruple-zeta one, in PySCF, 2 runs (7 to 9 atoms): 1,733 to 3,799 s each on 16 vCPUs (AMD EPYC).", "CCSD(T) in a triple-zeta basis, and MP2 in that and a quadruple-zeta one, in PySCF (9 atoms): 7,255 s on 32 vCPUs (AMD EPYC).", "CCSD(T) in a triple-zeta basis, and MP2 in that and a quadruple-zeta one, in PySCF (4 atoms): 411 s on 8 vCPUs (AMD EPYC).", "CCSD(T) in a triple-zeta basis, and MP2 in that and a quadruple-zeta one, in PySCF, 2 runs (2 to 5 atoms): 4 to 26 s each on 4 vCPUs (AMD EPYC)."]}